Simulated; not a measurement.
{"series": "Adsorption of AcOH on β-Si₃N₄(0001), beyond DFT", "what_changes": "how the surface is ended", "about": "These values are gathered from the members' own records, and the series may have further members that aren't given here. A pair of members is compared in the methods that have both. The methods disagree on it if two put it in opposite orders, each by more than any stated margin, and it's otherwise too close to tell if one is within that margin. Signs are counted likewise. A percentage is null where the mean size is within the margin. Agreement between methods doesn't show that they're right.", "quantities": [{"quantity": "adsorption energy, in eV", "methods_and_checks": ["Plane-wave PAW DFT, with one adsorbate in a periodic slab's cell. A learned potential proposed the poses, r²SCAN+rVV10 relaxed the best, and the other functionals took its lowest structure, which they relaxed again on metals and left as it was elsewhere, so another form may be lower in them. Each value is for the lowest structure found in which the adsorbate stays whole, counted from the clean slab and the free adsorbate, and is negative for binding. A member that reacted in every start, or in effect in its lowest structure, is missing. Reactions weren't searched for and no barrier was calculated, so a member with no remark on a lower product may be only metastable too. Members can also differ in their cell, as each one's coverage shows, and unlike surfaces in their slab's thickness and in how fully they're ended. The methods beyond DFT are single points on r²SCAN+rVV10's structures. The RPA takes the whole slab and PBEsol's orbitals, and rSE adds renormalised single excitations. A CCSD(T)-corrected value is RPA+rSE's on the slab, or failing that r²SCAN+rVV10's, plus CCSD(T)'s difference from it on a capped cluster."], "members": [{"member": "bare β-Si₃N₄(0001)", "note": "0.7 per nm²; O bonded to the surface's Si at 1.65 Å; counted from a metastable form of the clean slab; the search also met a lower product of a reaction, at -6.06 eV in r²SCAN+rVV10; in r²SCAN+rVV10 its class is unchecked against measurements; in CCSD(T) its class is unchecked against measurements; a value beyond DFT has a doubt", "CCSD(T)-corrected": -2.4, "RPA+rSE": -2.74, "RPA": -2.6, "r²SCAN+rVV10": -2.87, "rev-vdW-DF2": -2.59, "RPBE-D3": -2.21, "HSE06-D3": -2.88, "ωB97M-V": -2.93}, {"member": "β-Si₃N₄(0001) with 6.0 F and 6.0 NH per nm²", "note": "0.7 per nm²; hydrogen-bonded; in r²SCAN+rVV10 its class is unchecked against measurements; in CCSD(T) its class is unchecked against measurements", "CCSD(T)-corrected": -0.6, "RPA+rSE": -0.63, "RPA": -0.51, "r²SCAN+rVV10": -0.67, "rev-vdW-DF2": -0.59, "RPBE-D3": -0.56, "HSE06-D3": -0.64, "ωB97M-V": -0.67}, {"member": "β-Si₃N₄(0001) with 6.0 NH₂ and 6.0 NH per nm²", "note": "0.7 per nm²; hydrogen-bonded; in r²SCAN+rVV10 its class is unchecked against measurements; in CCSD(T) its class is unchecked against measurements", "CCSD(T)-corrected": -0.63, "RPA+rSE": -0.67, "RPA": -0.56, "r²SCAN+rVV10": -0.76, "rev-vdW-DF2": -0.69, "RPBE-D3": -0.72, "HSE06-D3": -0.74, "ωB97M-V": -0.67}, {"member": "β-Si₃N₄(0001) with 6.0 OH and 6.0 NH per nm²", "note": "0.7 per nm²; hydrogen-bonded; counted from a metastable form of the clean slab; in r²SCAN+rVV10 its class is unchecked against measurements; in CCSD(T) its class is unchecked against measurements", "CCSD(T)-corrected": -0.73, "RPA+rSE": -0.77, "RPA": -0.66, "r²SCAN+rVV10": -0.83, "rev-vdW-DF2": -0.73, "RPBE-D3": -0.64, "HSE06-D3": -0.79, "ωB97M-V": -0.82}], "agreement": {"margin": 0.05, "all methods": {"on_each_member's_sign": {"agree": 4, "disagree": 0}, "on_each_pair's_order": {"agree": 4, "disagree": 1, "too_close_to_tell": 1}}, "RPA+rSE against CCSD(T)-corrected": {"on_each_member's_sign": {"agree": 4, "disagree": 0}, "on_each_pair's_order": {"agree": 5, "disagree": 0, "too_close_to_tell": 1}, "mean_difference": -0.113, "mean_absolute_difference_as_percent_of_the_mean_size": 10.3, "mean_absolute_difference_in_changes_between_members_as_percent_of_their_mean_size": 16.9}, "RPA against CCSD(T)-corrected": {"on_each_member's_sign": {"agree": 4, "disagree": 0}, "on_each_pair's_order": {"agree": 5, "disagree": 0, "too_close_to_tell": 1}, "mean_difference": 0.0075, "mean_absolute_difference_as_percent_of_the_mean_size": 9.9, "mean_absolute_difference_in_changes_between_members_as_percent_of_their_mean_size": 15.8}, "r²SCAN+rVV10 against CCSD(T)-corrected": {"on_each_member's_sign": {"agree": 4, "disagree": 0}, "on_each_pair's_order": {"agree": 5, "disagree": 0, "too_close_to_tell": 1}, "mean_difference": -0.193, "mean_absolute_difference_as_percent_of_the_mean_size": 17.7, "mean_absolute_difference_in_changes_between_members_as_percent_of_their_mean_size": 22.4}, "rev-vdW-DF2 against CCSD(T)-corrected": {"on_each_member's_sign": {"agree": 4, "disagree": 0}, "on_each_pair's_order": {"agree": 4, "disagree": 0, "too_close_to_tell": 2}, "mean_difference": -0.06, "mean_absolute_difference_as_percent_of_the_mean_size": 6.0, "mean_absolute_difference_in_changes_between_members_as_percent_of_their_mean_size": 12.0}, "RPBE-D3 against CCSD(T)-corrected": {"on_each_member's_sign": {"agree": 4, "disagree": 0}, "on_each_pair's_order": {"agree": 4, "disagree": 1, "too_close_to_tell": 1}, "mean_difference": 0.0575, "mean_absolute_difference_as_percent_of_the_mean_size": 9.4, "mean_absolute_difference_in_changes_between_members_as_percent_of_their_mean_size": 16.2}, "HSE06-D3 against CCSD(T)-corrected": {"on_each_member's_sign": {"agree": 4, "disagree": 0}, "on_each_pair's_order": {"agree": 4, "disagree": 0, "too_close_to_tell": 2}, "mean_difference": -0.173, "mean_absolute_difference_as_percent_of_the_mean_size": 15.8, "mean_absolute_difference_in_changes_between_members_as_percent_of_their_mean_size": 24.9}, "ωB97M-V against CCSD(T)-corrected": {"on_each_member's_sign": {"agree": 4, "disagree": 0}, "on_each_pair's_order": {"agree": 5, "disagree": 0, "too_close_to_tell": 1}, "mean_difference": -0.183, "mean_absolute_difference_as_percent_of_the_mean_size": 16.7, "mean_absolute_difference_in_changes_between_members_as_percent_of_their_mean_size": 27.1}}}]}